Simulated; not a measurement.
{"formula": "Sr2Pd8P", "space_group": "Amm2", "property": "Bader charges", "method": {"name": "r²SCAN, with Bader's analysis of the density", "program": "our DFT code", "known_error": "In our tests on over 100 crystals, our DFT code's and VASP's mean charges of an element differed by 0.01 e in the median, and by about 0.3 e at most, in perchlorates, where our DFT code's match a calculation with all the electrons."}, "notes": ["Sites are numbered by element in the order of the structure's list, and are given only where an element's atoms differ by 0.05 e or more.", "A Bader charge is not an oxidation state: in a salt it's usually smaller, and in an alloy it also counts how the atoms share the space.", "Our own script averages the atoms' charges, and gives any maximum of the density on a bond between two like atoms of a non-metal or metalloid to those atoms.", "Electrons between the atoms, as in an electride, count as an atom's unless the density has a maximum there."], "values": {"mean_charges_e": {"Sr": 1.42, "Pd": -0.34, "P": -0.1}, "charges_of_unlike_sites_e": {"Pd1": -0.25, "Pd2": -0.49, "Pd3": -0.35, "Pd4": -0.32, "Pd5": -0.34}, "mean_basin_volumes_Å3": {"Sr": 17.6, "Pd": 19.3, "P": 15.5}}, "structure": {"cell": {"a": 4.335, "b": 17.748, "c": 5.322}, "sites": [["Sr", "4d", 0, 0.1207, 0], ["Pd", "2a", 0, 0, 0.4881], ["Pd", "2b", 0.5, 0, 0.8652], ["Pd", "4d", 0, 0.2051, 0.4985], ["Pd", "4e", 0.5, 0.1115, 0.4988], ["Pd", "4e", 0.5, 0.2505, 0.2499], ["P", "2b", 0.5, 0, 0.2939]], "relaxed_in": "r²SCAN", "starting_structure": "a guess, made by putting other elements into another crystal's structure, and relaxing or resizing it with learned potentials"}, "ground_state": {"method": "r²SCAN", "program": "our DFT code", "energy_above_hull_meV_per_atom": 0, "magnetic_order": "none"}, "run_times": {"this_property": ["Our DFT code, r²SCAN single point with Bader charges (11 atoms, 448 k-points): 80 s on 4 vCPUs (AMD EPYC)."]}}